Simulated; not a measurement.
{"material": "amorphous Si₅₈Y₃₇Ti₅ oxynitride with 12% N", "family": "silicate, aluminate and oxynitride glasses", "design": {"Al": 0, "Mg": 0, "Sr": 0, "La": 0, "Y": 37, "Sc": 0, "Ta": 0, "Ti": 5, "nitrogen": 12}, "nominal_atomic_percent": {"Si": 21.38, "Y": 13.64, "Ti": 1.84, "O": 55.55, "N": 7.58}, "method": "One small cell of this glass, which a learned potential quenched from the melt. r²SCAN in the DFT code relaxed the atoms without spin, in a cell whose volume the potential had set, and HSE06 was run on the result. A gap lies between a cell's highest filled and lowest empty levels at Γ, so tail and defect states count. The formation energy is from the elements' crystals and O₂ and N₂ molecules, with no correction. The quench is many orders of magnitude faster than any real melt's, and the glass has no hydrogen or pores, so a deposited film may be denser or lighter. This composition may crystallise, unmix or lose nitrogen when it is really melted.", "check_against_measurements": "None of these values has been checked against measurements.", "atoms_in_the_cell": {"N": 6, "O": 44, "Si": 17, "Ti": 2, "Y": 10}, "shows_crystalline_order": false, "formation_energy_ev_per_atom": -3.003, "r2scan_gap_ev": 3.057, "hse06_gap_ev": 4.222, "relaxation": {"converged": true, "steps": 7, "energy_change_ev": -0.124, "largest_force_left_ev_per_angstrom": 0.056}, "structure_from_the_learned_potential": {"cubic_cell_side_angstrom": 10.191, "positions_angstrom": {"N": [[5.448, 1.683, 5.515], [0.314, 7.606, 0.149], [7.768, 3.265, 4.525], [7.026, 6.499, 5.168], [1.853, 4.968, 2.879], [9.45, 3.83, 2.084]], "O": [[0.19, 2.278, 4.18], [1.015, 4.758, 0.075], [7.367, 9.252, 7.523], [4.326, 6.777, 5.705], [8.085, 7.309, 1.251], [9.93, 4.794, 4.551], [5.478, 9.4, 0.751], [2.371, 9.281, 9.375], [2.124, 4.538, 5.662], [7.917, 1.617, 6.697], [6.309, 0.98, 3.093], [5.067, 4.759, 4.441], [4.521, 7.783, 8.316], [6.585, 3.962, 6.738], [9.045, 9.679, 1.448], [1.312, 6.876, 4.93], [1.849, 2.905, 1.567], [8.277, 6.643, 7.329], [3.997, 2.679, 7.578], [4.155, 9.927, 3.976], [1.651, 7.11, 8.109], [1.189, 2.5, 8.381], [6.842, 5.106, 2.197], [0.839, 0.972, 0.217], [5.121, 7.111, 3.172], [5.795, 6.501, 0.111], [2.516, 1.675, 5.714], [2.424, 9.923, 1.775], [3.542, 1.232, 9.988], [9.492, 0.589, 8.329], [9.504, 4.401, 7.155], [3.627, 2.676, 3.436], [9.158, 2.739, 9.807], [6.543, 9.288, 5.006], [9.32, 8.424, 5.297], [4.058, 5.188, 8.692], [4.139, 4.073, 1.322], [7.138, 2.654, 1.18], [3.943, 10.155, 6.992], [8.058, 5.027, 10.17], [1.529, 9.316, 4.708], [6.899, 0.911, 9.132], [3.171, 7.095, 0.229], [0.044, 7.819, 2.86]], "Si": [[7.114, 6.056, 0.968], [1.795, 7.742, 9.622], [5.445, 6.356, 4.523], [4.437, 6.593, 9.41], [3.948, 1.504, 6.447], [9.517, 8.149, 1.4], [7.907, 0.532, 7.921], [0.057, 1.716, 9.234], [9.27, 3.422, 3.767], [0.835, 4.269, 1.592], [0.43, 8.187, 4.38], [8.366, 3.584, 0.765], [1.325, 5.313, 4.473], [3.035, 3.757, 2.431], [5.629, 0.298, 4.404], [2.297, 0.319, 0.279], [6.916, 2.585, 5.845]], "Ti": [[7.658, 8.126, 5.971], [8.019, 5.173, 6.22]], "Y": [[7.206, 0.446, 1.169], [2.131, 0.973, 3.652], [0.721, 2.915, 6.299], [3.034, 3.367, 9.576], [9.834, 5.928, 8.803], [5.02, 9.872, 8.894], [4.27, 4.619, 6.504], [4.148, 8.558, 2.116], [2.927, 8.189, 6.51], [5.857, 3.307, 2.928]]}}, "structure_relaxed_by_dft": {"cubic_cell_side_angstrom": 10.191, "positions_angstrom": {"N": [[5.42, 1.693, 5.521], [0.336, 7.631, 0.132], [7.747, 3.263, 4.526], [6.983, 6.483, 5.203], [1.824, 4.904, 2.908], [9.449, 3.802, 2.097]], "O": [[0.173, 2.262, 4.196], [1.002, 4.762, 0.086], [7.392, 9.246, 7.521], [4.301, 6.803, 5.658], [8.093, 7.324, 1.227], [9.897, 4.776, 4.586], [5.458, 9.393, 0.777], [2.45, 9.278, 9.408], [2.108, 4.517, 5.671], [7.887, 1.617, 6.701], [6.272, 0.988, 3.099], [5.021, 4.785, 4.398], [4.565, 7.79, 8.297], [6.572, 3.976, 6.717], [9.075, 9.681, 1.476], [1.268, 6.849, 4.953], [1.871, 2.898, 1.539], [8.337, 6.656, 7.279], [3.983, 2.699, 7.575], [4.124, 9.911, 4.009], [1.682, 7.126, 8.108], [1.211, 2.54, 8.409], [6.861, 5.123, 2.204], [0.835, 0.938, 0.192], [5.201, 7.158, 3.144], [5.817, 6.498, 0.093], [2.498, 1.672, 5.725], [2.439, 9.975, 1.787], [3.543, 1.267, 9.985], [9.513, 0.635, 8.288], [9.486, 4.386, 7.174], [3.629, 2.635, 3.426], [9.168, 2.729, 9.826], [6.527, 9.31, 5.004], [9.27, 8.404, 5.241], [4.068, 5.212, 8.662], [4.142, 4.101, 1.34], [7.132, 2.653, 1.192], [3.933, 10.171, 7.022], [8.082, 5.028, 10.173], [1.497, 9.289, 4.735], [6.932, 0.877, 9.157], [3.192, 7.08, 0.215], [0.07, 7.797, 2.842]], "Si": [[7.125, 6.06, 0.972], [1.825, 7.754, 9.622], [5.435, 6.369, 4.487], [4.464, 6.605, 9.394], [3.93, 1.507, 6.464], [9.532, 8.15, 1.385], [7.917, 0.527, 7.921], [0.077, 1.729, 9.228], [9.253, 3.408, 3.784], [0.828, 4.234, 1.594], [0.409, 8.157, 4.371], [8.359, 3.576, 0.768], [1.297, 5.289, 4.489], [3.038, 3.729, 2.442], [5.596, 0.307, 4.4], [2.316, 0.336, 0.282], [6.9, 2.584, 5.844]], "Ti": [[7.628, 8.126, 5.953], [8.027, 5.176, 6.202]], "Y": [[7.218, 0.417, 1.212], [2.106, 0.969, 3.665], [0.685, 2.9, 6.315], [3.061, 3.397, 9.594], [9.845, 5.932, 8.774], [5.051, 9.867, 8.922], [4.29, 4.624, 6.477], [4.103, 8.521, 2.107], [2.949, 8.221, 6.493], [5.867, 3.326, 2.925]]}}, "run_times": ["a learned potential's quench at 7 K/ps in LAMMPS, 4 melts to a run, 4 runs (399 to 401 atoms): 3,886 to 4,923 s each on 4 vCPUs (AMD EPYC).", "a learned potential's quench of 6 small cells in LAMMPS (79 atoms): 286 s on 4 vCPUs (AMD EPYC).", "r²SCAN relaxation, 6 runs (79 to 81 atoms): 27 to 76 s each on 16 vCPUs (AMD EPYC).", "r²SCAN single point, 6 runs (79 to 81 atoms): 7 to 16 s each on 16 vCPUs (AMD EPYC, Intel Xeon).", "HSE06 single point, 6 runs (79 to 81 atoms): 13 to 26 s each on 16 vCPUs (AMD EPYC)."]}